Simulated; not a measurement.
{"property": "nucleation of a metal on a surface: a small cluster", "metal": "Pt", "atoms": 2, "substrate": "TiN(111), with a full layer of F in the places of the next N", "series": ["Pt clusters on TiN(111), with a full layer of F in the places of the next N, by the number of atoms", "Clusters of 2 atoms on TiN(111), with a full layer of F in the places of the next N, by the metal", "Clusters of 2 Pt atoms, by the substrate"], "slab": "The slab was cut from the bulk crystal, with 7 atomic layers, of which 4 are Ti. The lowest 3 are held at the bulk's places. A held layer of O covers its back. Its cell has 108 atoms. The full, ordered layer is an idealised ending.", "method": "Plane-wave PAW DFT, with a dipole correction, a 3×3 k-mesh and 0.15 eV of Gaussian smearing, from which the energies are extrapolated to none. r²SCAN+rVV10 (cutoff 570 eV) chose the structures. RPBE (510 eV) and PBEsol (510 eV) relaxed those again wherever they give a value, with no wider search. All are on r²SCAN+rVV10's lattice. In the DFT code each final energy had a search for lower electronic states with collinear spins, which doesn't try every magnetic order. There is no spin–orbit, zero-point or thermal term, and no vibrations were calculated. The free atom is in each method's lowest state, which needn't be the real atom's.", "search": "The learned potentials PET-MAD-S v1.6.0 and PET-OMat-S v1.0.0 (with D3) and a third one relaxed 486 random, grown and altered starts, some of them as deep as the lone adatom, and any that split or came within 4.3 Å of its periodic image was dropped. r²SCAN+rVV10 at 450 eV on a 2×2 k-mesh shifted off Γ began to relax 12 of their low structures, and went on with 1, of which 1 had the full settings. A potential also chose some of the relaxations' steps, but every structure here ends on DFT's own forces (at most 0.06 eV/Å, or 0.08 in the other relaxed methods). The lone adatom was relaxed from a structure that another search had found.", "definitions": "On the learned potentials most of this metal's clusters break bonds of this surface, so flat and heaped ones aren't compared. The energies are of the lowest structure that was met by relaxing clusters onto the surface, and include any reaction, so the binding against free atoms is only a lower bound. A positive binding is a gain.", "known_errors": "This method missed our own marks against measurements. In r²SCAN+rVV10, dimers' binding on metals had a median error of 47% (0.09 eV; always guessing the measured median gives 34%), too strong in 6 of 14, with the right sign in 10 of 11 changes over 0.1 eV. Lone atoms' binding, nearly all on metals, had a median error of 26% (0.53 eV; always guessing the measured median gives 15%), too strong in 21 of 26, with the right sign in 48 of 62 changes over 0.1 eV. Whether the flat cluster of six is the lower gave the observed wetting in 50 of 59 pairs, and wrongly said 'wets' in 9 and 'does not wet' in 0, while guessing that metals alone are wetted gets 50. No nitride, silica or passivated face was among these. A search of twice the effort from another seed, on 5 random pairs of this sort, ended over 0.1 eV lower for 3 of 10 structures and as much higher for 1 (by at most 0.6 eV, or 4% of that one's binding against free atoms).", "doubts": ["Some of these results are doubtful; see the notes after them."], "energies_eV": {"binding per atom, against lone adatoms": {"r²SCAN+rVV10": 0.49, "RPBE": 1.39, "PBEsol": 0.55}, "energy per atom over the bulk metal": {"r²SCAN+rVV10": 1.61, "RPBE": 0.87, "PBEsol": 1.91}, "binding per atom, against free atoms": {"r²SCAN+rVV10": 4.49, "RPBE": 3.95, "PBEsol": 4.51}}, "agreement_on_the_sign": {"binding per atom, against lone adatoms": "all 3 methods agree"}, "structures_in_r²SCAN+rVV10": {"surface_cell_ang": [[10.35, 0.0], [-5.17, 8.96]], "lowest": {"shape": "a line", "distances_between_neighbours_ang": [2.59], "each_atom's_nearest_in_the_slab_ang": ["Ti 2.52, Ti 2.56, Ti 2.63, Ti 2.67", "Ti 2.19"], "heights_over_the_clean_slab's_highest_atom_but_H_ang": [0.75, 2.98], "slab_bonds_parted": {"F–Ti": 6, "N–Ti": 3, "Ti–Ti": 7}, "largest_move_of_a_slab_atom_but_H_ang": 3.05, "bader_charge_e": -1.53, "atoms'_Hirshfeld_moments_muB": [0.0, 0.0], "moment_of_the_cell_muB": 0.0, "work_function_eV": 4.34, "binding_within_the_cluster_lifted_off_and_frozen_eV": 3.05, "binding_of_that_frozen_cluster_to_the_slab_eV": 5.94, "distance_to_its_periodic_image_ang": 9.4, "atoms_from_its_middle_ang": ["Pt -0.63 0.20 -1.12", "Pt 0.63 -0.20 1.12"], "nearest_slab_atoms_ang": ["Ti 1.98 0.25 -0.55", "Ti 0.13 -1.18 -3.08", "Ti 0.12 1.65 -3.08", "Ti -2.39 0.24 -3.07", "F 3.36 0.95 0.31", "F 1.88 1.85 -1.80", "F 2.03 -1.32 -1.76", "F -0.70 -2.84 -1.88", "F -0.71 3.31 -1.88", "F -3.36 -1.27 -1.91", "F -3.37 1.74 -1.91"]}}, "lone_adatom": {"binding_against_the_free_atom_eV": {"r²SCAN+rVV10": 4.0, "RPBE": 2.57, "PBEsol": 3.96}, "in_r²SCAN+rVV10": {"each_atom's_nearest_in_the_slab_ang": ["Ti 2.46, Ti 2.53, Ti 2.53"], "heights_over_the_clean_slab's_highest_atom_but_H_ang": [0.64], "slab_bonds_parted": {"F–Ti": 2}, "largest_move_of_a_slab_atom_but_H_ang": 3.15, "bader_charge_e": -0.86, "atoms'_Hirshfeld_moments_muB": [0.0], "moment_of_the_cell_muB": 0.0, "work_function_eV": 4.53}}, "free_atom's_unpaired_electrons": {"r²SCAN+rVV10": 2.0, "RPBE": 2.0, "PBEsol": 2.0}, "bulk_metal_cohesive_energy_eV": {"r²SCAN+rVV10": 6.11, "RPBE": 4.83, "PBEsol": 6.41}, "clean_slab_in_r²SCAN+rVV10": {"work_function_eV": 4.28}, "notes_on_the_results": {"doubts": ["Under the lowest cluster, a slab atom over 4.5 Å away moved by 2.9 Å, so its energy may include a change of the surface itself.", "On the learned potentials, bonds of the slab parted under 81% of the clusters of four that were let down on it. Such structures are many, so a lower one may well have been missed, for the lone adatom too.", "The program questioned the state or energy of the free atom in PBEsol (fractionally_occupied_shell)."]}, "run_times": ["relaxations with a learned potential, and not DFT, 3 runs (109 to 110 atoms): 10 to 12 s each on one shared H100.", "search for a cluster's structures on the learned potential PET-MAD-S v1.6.0, 2 runs (109 to 110 atoms): 707 to 1,005 s each on 8 vCPUs (AMD EPYC).", "search for a cluster's structures on the learned potential PET-OMat-S v1.0.0, 2 runs (109 to 110 atoms): 460 to 859 s each on 8 vCPUs (AMD EPYC).", "r²SCAN+rVV10 points of a first look at a cluster, in the DFT code, 12 runs (109 to 110 atoms): 65 to 201 s each on 8 vCPUs (AMD EPYC, AMD EPYC 9755, Intel Xeon).", "r²SCAN+rVV10 points of a first look at a cluster (first steps chosen on PET-MAD-S v1.6.0, corrected to them), in the DFT code, 2 runs (109 to 110 atoms): 85 to 111 s each on 8 vCPUs (AMD EPYC).", "r²SCAN+rVV10 points of a first look at a cluster (first steps chosen on PET-OMat-S v1.0.0, corrected to them), in the DFT code, 2 runs (109 to 110 atoms): 72 to 216 s each on 8 vCPUs (AMD EPYC, AMD EPYC 9755).", "r²SCAN+rVV10 points that relax a cluster, with the search for lower states (first steps chosen on PET-MAD-S v1.6.0, corrected to them), in the DFT code (110 atoms): 1,208 s on 32 vCPUs (AMD EPYC 9755).", "search for a cluster's structures at the lone adatom's depth, on the learned potential PET-MAD-S v1.6.0 (110 atoms): 151 s on 16 vCPUs (Intel Xeon).", "search for a cluster's structures at the lone adatom's depth, on the learned potential PET-OMat-S v1.0.0 (110 atoms): 94 s on 16 vCPUs (Intel Xeon).", "r²SCAN+rVV10 points of a first look at a cluster (first steps chosen on PET-MAD-S v1.6.0, corrected to them), in the DFT code, 2 runs (110 atoms): 46 to 67 s each on one H100.", "r²SCAN+rVV10 points of a first look at a cluster (first steps chosen on PET-OMat-S v1.0.0, corrected to them), in the DFT code, 2 runs (110 atoms): 17 to 21 s each on one H100.", "RPBE points that relax a cluster, with the search for lower states (first steps chosen on PET-MAD-S v1.6.0, corrected to them), in the DFT code (110 atoms): 512 s on 32 vCPUs (AMD EPYC 9755).", "PBEsol points that relax a cluster, with the search for lower states (first steps chosen on PET-MAD-S v1.6.0, corrected to them), in the DFT code (110 atoms): 462 s on 32 vCPUs (AMD EPYC 9755).", "r²SCAN+rVV10 single points of a cluster lifted off its slab, with the search for lower states, in the DFT code (2 atoms): 163 s on 8 vCPUs (Intel Xeon).", "r²SCAN+rVV10 relaxation of a clean slab (108 atoms): 663 s on 16 vCPUs (AMD EPYC).", "test of whether clusters break a slab's bonds, on the learned potential PET-MAD-S v1.6.0 (112 atoms): 463 s on 4 vCPUs (AMD EPYC).", "test of whether clusters break a slab's bonds, on the learned potential PET-OMat-S v1.0.0 (112 atoms): 177 s on 4 vCPUs (AMD EPYC).", "drawing of a cluster's random starts, 5 runs (109 to 111 atoms): 2 to 4 s each on 4 vCPUs (AMD EPYC).", "r²SCAN+rVV10 points that relax a cluster, with the search for lower states (first steps chosen on PET-OMat-S v1.0.0, corrected to them), in the DFT code, 2 runs (109 atoms): 426 to 580 s each on 32 vCPUs (AMD EPYC).", "RPBE relaxation of a clean slab, 2 runs (108 atoms): 31 to 391 s each on 16 vCPUs (AMD EPYC).", "RPBE points that relax a cluster, with the search for lower states (first steps chosen on PET-OMat-S v1.0.0, corrected to them), in the DFT code, 2 runs (109 atoms): 235 to 402 s each on 32 vCPUs (AMD EPYC, Intel Xeon).", "PBEsol relaxation of a clean slab, 2 runs (108 atoms): 29 to 458 s each on 16 vCPUs (AMD EPYC).", "PBEsol points that relax a cluster, with the search for lower states (first steps chosen on PET-OMat-S v1.0.0, corrected to them), in the DFT code, 2 runs (109 atoms): 210 to 340 s each on 32 vCPUs (AMD EPYC, AMD EPYC 9755).", "r²SCAN+rVV10 points of a first look at a cluster, in the DFT code, 6 runs (109 atoms): 153 to 426 s each on 16 vCPUs (AMD EPYC, Intel Xeon).", "r²SCAN+rVV10 points of a first look at a cluster (first steps chosen on PET-MAD-S v1.6.0, corrected to them), in the DFT code (109 atoms): 192 s on 16 vCPUs (Intel Xeon).", "r²SCAN+rVV10 points of a first look at a cluster (first steps chosen on PET-OMat-S v1.0.0, corrected to them), in the DFT code (109 atoms): 180 s on 16 vCPUs (Intel Xeon).", "r²SCAN+rVV10 points that relax a cluster, with the search for lower states, in the DFT code (109 atoms): 56 s on one H100.", "RPBE points that relax a cluster, with the search for lower states, in the DFT code (109 atoms): 39 s on one H100.", "PBEsol points that relax a cluster, with the search for lower states, in the DFT code (109 atoms): 39 s on one H100.", "r²SCAN+rVV10 single point of a clean slab, with the search for lower states, in the DFT code (108 atoms): 564 s on 16 vCPUs (AMD EPYC).", "r²SCAN+rVV10 states of a free atom in the DFT code (1 atoms): 323 s on 8 vCPUs (AMD EPYC).", "r²SCAN+rVV10 relaxation of a bulk metal in the DFT code (1 atoms): 10 s on 8 vCPUs (AMD EPYC).", "RPBE single point of a clean slab, with the search for lower states, in the DFT code (108 atoms): 277 s on 16 vCPUs (AMD EPYC).", "RPBE states of a free atom in the DFT code (1 atoms): 31 s on 8 vCPUs (AMD EPYC).", "RPBE relaxation of a bulk metal in the DFT code (1 atoms): 9 s on 8 vCPUs (AMD EPYC).", "PBEsol single point of a clean slab, with the search for lower states, in the DFT code (108 atoms): 286 s on 16 vCPUs (AMD EPYC).", "PBEsol states of a free atom in the DFT code (1 atoms): 22 s on 8 vCPUs (AMD EPYC).", "PBEsol relaxation of a bulk metal in the DFT code (1 atoms): 7 s on 8 vCPUs (AMD EPYC)."]}